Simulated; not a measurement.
{"formula": "TaNb12Sb3", "space_group": "Pmmm", "property": "plasma frequency and Fermi velocity", "method": {"name": "r²SCAN", "program": "The DFT code and BoltzTraP2 26.3.1", "known_error": "In our tests on 28 metals, its plasma frequencies missed the measured ones by 13% in the median and were mostly too high, most of all in the magnets Fe and FeSn, at 1.7 and 2.6 times the measured."}, "notes": ["BoltzTraP2 interpolated the bands from 6084 irreducible k-points. The sums over the Fermi surface are at 300 K, without spin–orbit coupling. The plasma frequency is Drude's, unscreened. All electrons are taken to have one mean free path λ, which isn't calculated. Correlations that make electrons heavier are left out."], "values": {"plasma_frequency_eV": 1.85, "rms_fermi_velocity_1e5_m_per_s": 2.24, "resistivity_times_mean_free_path_1e-16_ohm_m2": 35.4, "lowest_plasma_frequency_eV": 1.79, "highest_plasma_frequency_eV": 1.88, "resistivity_times_mean_free_path_along_best_axis_1e-16_ohm_m2": 34.4, "resistivity_times_mean_free_path_along_worst_axis_1e-16_ohm_m2": 36.1}, "structure": {"cell": {"a": 5.282, "b": 5.287, "c": 10.555}, "sites": [["Ta", "1a", 0, 0, 0], ["Nb", "2k", 0.2435, 0.5, 0], ["Nb", "2l", 0.2519, 0.5, 0.5], ["Nb", "2s", 0.5, 0, 0.1209], ["Nb", "2s", 0.5, 0, 0.3742], ["Nb", "4u", 0, 0.2463, 0.2476], ["Sb", "1c", 0, 0, 0.5], ["Sb", "2t", 0.5, 0.5, 0.2496]], "relaxed_in": "r²SCAN", "starting_structure": "a guess, made by putting other elements into another crystal's structure, and relaxing or resizing it with learned potentials"}, "ground_state": {"method": "r²SCAN", "program": "dft", "energy_above_hull_meV_per_atom": 0, "magnetic_order": "none"}, "notes_on_the_results": {"notes": ["The plasma frequency is 1.88 eV along b, 1.87 along a and 1.79 along c, with a root mean square of 1.85. On their own k-mesh, these sums have 0.48 states per eV and atom at the Fermi level.", "The resistivity times λ is 34.4 × 10⁻¹⁶ Ω m² along a, 35.8 along c and 36.1 along b, with a harmonic mean of 35.4."]}, "run_times": {"this_property": ["r²SCAN single point with band energies, 19 runs (16 atoms, 144 k-points): from 13 s (bands at 60 k-points) to 63 s (bands at 869 k-points) on 16 vCPUs (AMD EPYC), summing to 15 min.", "BoltzTraP2, band interpolation and Boltzmann transport, 5 runs (16 atoms, 15 bands): from 2 s (60 irreducible k-points) to 25 s (2,197 irreducible k-points) on 4 vCPUs, summing to 39 s.", "BoltzTraP2, band interpolation and Boltzmann transport (16 atoms, 15 bands, 6,084 irreducible k-points): 3.2 min on 32 vCPUs (AMD EPYC).", "Together these used 5.7 vCPU-hours."]}}